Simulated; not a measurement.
{"property": "binding of a point defect to a dislocation", "host": "Ru", "host_structure": "hcp", "dislocation": "basal ⟨a⟩ edge dislocation", "burgers_vector": "1/3⟨11-20⟩, 2.69 Å long", "line": "⟨1-100⟩", "glide_plane": "(0001)", "defect": "Sc in place of Ru", "series": ["Substitutes for Ru, and its vacancy, at the basal ⟨a⟩ edge dislocation in Ru, by defect", "Sc in place of Ru at the dislocations of Ru, by dislocation", "Substitutional Sc at the basal ⟨a⟩ edge dislocation in hcp elements, by host"], "definition": "The defect's energy in the perfect crystal less that at its best place found at the core, each over the same cell without it, so that a positive value means attraction. The defect is defined by the atoms added and removed, and may take any shape.", "cell": "A periodic cell of 744 atoms, 9.3 Å long along the line, has two straight dislocations of opposite sign. Each lies 23 Å from the nearest other, and the cell was strained to cancel its mean normal stresses across the line, which leaves shear stresses of up to 1.7 GPa. Like dislocations repeat every 42 Å on a glide plane, which makes a split or spread core narrower than a lone one. One dislocation takes the defect.", "method": "Plane-wave PAW DFT in our DFT code, at 0 K, with no vibrations or spin–orbit coupling. Every run has a cutoff of 330 eV (the middle of its fade, and below the program's default for many elements), with our DFT code's larger frozen core for Ru, and Gaussian smearing of 0.25 eV. PBEsol relaxed the structures, at its own lattice. The values in r²SCAN and RPBE are single points on those, scaled to each one's own volume. Each supercell's energy follows our DFT code's search for lower electronic states, magnetic ones included. The reference is a perfect supercell of 256 atoms with the same length along the line. Forces are under 0.02 eV/Å, with the atoms over 11 Å across the line from the defect held, on a 1×1×2 k-mesh that is shifted by a quarter step. Half-shifted meshes of 2×2×6 and 3×3×7 in the two cells, run from the same moments with no new search, change PBEsol's binding by +0.02 eV, which is added to each method's value. They also decide between places within 0.08 eV.", "search": "At the core the learned potential PET-MAD made 47 relaxations, from unlike sites and from random leaps. DFT relaxed 6 structures: the lowest of those and some sites picked for their strain or bonding. The perfect crystal was searched likewise, with 1 in DFT.", "known_errors": "This kind of calculation narrowly missed its check against measurements. r²SCAN gave 9 of 13 bindings within a factor of 1.5 (median error 18%), while H in Al, N in Fe, O in Ta and Ag in Al were 36 to 70% too weak. Differences between like cases had 13 of 16 signs right, but a median error of 53%, where 50% was allowed. That covers only the hosts Al, Fe, Ni, Cu, Ag, Ta and W. In a test with embedded-atom potentials, this cell bound a vacancy 35% more strongly in Mg and 9% more strongly in Zr than a cell over twice as wide. In 5 DFT repeats, a line at least half as long again changed the binding by 0.015 eV (3%) on average. In 11 random cases, a search twice as wide and from another seed changed none by over 0.03 eV (3%). On nine bindings in Al, Cu, Mo and W, eight of them in smaller cells, r²SCAN in VASP differed by 0.012 eV (2%) on average, and by at most 0.035 eV (9%). On 27 in Al, Nb and Ta it differed by 0.029 eV (4%) on average, and most for Fe, whose moments differed too: by 0.12 eV (14%) in Ta, and by 0.23 eV in Nb, where our DFT code found no binding. In 58 tests of r²SCAN, PBEsol and RPBE on small cells, these settings gave forces within 0.5% of those at 600 eV with the default cores.", "binding_energy_eV": {"PBEsol": 2.02, "r²SCAN": 2.09, "RPBE": 1.94}, "agreement": "All find attraction. They span 0.15 eV, or 7% of their mean size.", "by_place": {"about": "PBEsol's binding at each unlike place that it relaxed, on the relaxations' mesh, plus the finer meshes' change of the best place's binding. So the other rows can be 0.1 eV off.", "columns": ["x from the core's middle (Å)", "y", "the clean site's volume (% over the crystal's)", "nearest atoms", "binding (eV)"], "rows": [[0.3, 1.8, 8.9, "10 Ru at 2.56–3.05 Å", 2.02], [-1.2, 1.8, 11.2, "11 Ru at 2.57–3.18 Å", 1.87], [3.2, 1.8, 12.0, "13 Ru at 2.61–3.18 Å", 1.44], [-3.5, -0.2, -2.5, "12 Ru at 2.54–3.13 Å", 0.49], [8.3, -10.9, -0.2, "12 Ru at 2.68–2.73 Å", 0.01, "between the dislocations"], [-2.3, -2.5, -5.0, "12 Ru at 2.56–2.83 Å", -0.34]]}, "structures_in_PBEsol": {"about": "Of the main states. Atoms are given in Å from the guest, with z along the line, and at the core y normal to (0001). The crystal's nearest neighbours are 2.66 Å apart. A Löwdin charge depends on its basis, and suits only a comparison of the two places.", "clean_core": {"atoms_unlike_the_crystal's_by_common_neighbour_analysis_in_4.66_ang_of_line": {"fcc": 4, "other": 10}}, "at_the_core": {"ang_from_the_core's_middle": 1.8, "side": "away from the extra half-plane (stretched)", "clean_site's_Voronoi_volume_percent_over_the_crystal's": 8.9, "nearest_atoms": "10 Ru at 2.56–3.05 Å", "ang_off_its_site": 0.2, "host_atoms_that_moved_over_0.3_bonds": 0, "Lowdin_charge_e": 0.33, "moment_added_to_the_cell_muB": 0.0, "atoms": ["Sc 0.00 0.00 0.00", "Ru -0.04 -2.31 -1.11", "Ru 0.01 2.05 1.56", "Ru -1.55 2.09 -0.85", "Ru 1.58 2.10 -0.84", "Ru 1.19 -2.30 1.30", "Ru -1.25 -2.31 1.30", "Ru 1.87 -0.03 2.30", "Ru -1.87 -0.06 2.33", "Ru -1.87 -0.05 -2.41", "Ru 1.87 -0.02 -2.42", "Ru -3.22 0.05 -0.08", "Ru 3.25 0.05 -0.08", "Ru 2.42 -2.20 -1.01", "Ru -2.49 -2.23 -1.00", "Ru 0.01 1.98 -3.09", "Ru -2.93 2.12 1.48", "Ru 2.95 2.14 1.46"]}, "in_the_perfect_crystal": {"nearest_atoms": "12 Ru at 2.69–2.74 Å", "ang_off_its_site": 0.0, "host_atoms_that_moved_over_0.3_bonds": 0, "Lowdin_charge_e": 0.22, "moment_added_to_the_cell_muB": 0.0, "atoms": ["Sc 0.00 0.00 0.00", "Ru 0.00 2.18 1.58", "Ru 0.00 -2.18 1.58", "Ru -1.37 -2.18 -0.79", "Ru 1.37 -2.18 -0.79", "Ru -1.37 2.18 -0.79", "Ru 1.37 2.18 -0.79", "Ru -1.36 0.00 -2.37", "Ru 1.37 0.00 -2.37", "Ru -1.37 0.00 2.36", "Ru 1.38 0.00 2.36", "Ru -2.74 0.00 0.01", "Ru 2.74 0.00 0.01", "Ru 2.68 2.12 1.55", "Ru -2.68 -2.12 1.55", "Ru 2.68 -2.12 1.55", "Ru 0.00 -2.12 -3.10", "Ru 0.00 2.12 -3.10", "Ru -2.68 2.12 1.55"]}}, "run_times": ["PBEsol relaxation of the host alone in the dipole's cell, with a search for lower electronic states, in our DFT code (744 atoms): 293 s on one H200.", "a search of a defect's sites and shapes, with the learned potential PET-MAD, 2 runs (256 to 744 atoms): 98 to 224 s each on 16 vCPUs (AMD EPYC).", "PBEsol relaxation of the defect in the dipole's cell, with a search for lower electronic states, in our DFT code, 6 runs (744 atoms): 227 to 255 s each on one H100.", "PBEsol single point of the host alone in the dipole's cell, on a finer mesh, in our DFT code, 2 runs (744 atoms): 91 to 172 s each on one H200.", "PBEsol single point of the defect in the dipole's cell, on a finer mesh, in our DFT code, which lacked memory, which ended unfinished: 998 s on 32 vCPUs (AMD EPYC).", "PBEsol single point of the defect in the dipole's cell, on a finer mesh, in our DFT code (744 atoms): 205 s on one H100.", "r²SCAN single point of the defect in the dipole's cell, with a search for lower electronic states, in our DFT code (744 atoms): 379 s on one H100.", "r²SCAN single point of the host alone in the dipole's cell, with a search for lower electronic states, in our DFT code (744 atoms): 313 s on one H200.", "RPBE single point of the defect in the dipole's cell, with a search for lower electronic states, in our DFT code (744 atoms): 216 s on one H100.", "RPBE single point of the host alone in the dipole's cell, with a search for lower electronic states, in our DFT code (744 atoms): 185 s on one H200.", "PBEsol relaxation of the host alone in the perfect supercell, with a search for lower electronic states, in our DFT code (256 atoms): 671 s on 16 vCPUs (AMD EPYC).", "PBEsol relaxation of the defect in the perfect supercell, with a search for lower electronic states, in our DFT code (256 atoms): 3,006 s on 16 vCPUs (Intel Xeon).", "PBEsol single point of the host alone in the perfect supercell, on a finer mesh, in our DFT code (256 atoms): 28 s on one H200.", "PBEsol single point of the defect in the perfect supercell, on a finer mesh, in our DFT code (256 atoms): 31 s on one H100.", "r²SCAN single point of the defect in the perfect supercell, with a search for lower electronic states, in our DFT code (256 atoms): 39 s on one H100.", "r²SCAN single point of the host alone in the perfect supercell, with a search for lower electronic states, in our DFT code (256 atoms): 1,040 s on 16 vCPUs (AMD EPYC).", "RPBE single point of the defect in the perfect supercell, with a search for lower electronic states, in our DFT code (256 atoms): 25 s on one H100.", "RPBE single point of the host alone in the perfect supercell, with a search for lower electronic states, in our DFT code (256 atoms): 582 s on 16 vCPUs (AMD EPYC)."]}